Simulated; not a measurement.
{"material": "P6₃/mmc C(0001) on P6₃/mmc WS₂(0001)", "family": "metals on semiconductors and insulators", "design": {"substrate": "WS2", "film": "C P6_3/mmc", "fit": 1}, "method": "One abrupt interface between two stoichiometric slabs in vacuum, at 0 K, with the film strained to the substrate. Indices are on the axes of each space group's standard setting. Each crystal was relaxed beforehand in r²SCAN+rVV10 in VASP. The learned potential PET-MAD ranked its faces and endings, and with D3 chose the arrangement, and but for magnetic metals and some other magnets set the film's thinning and inner displacements and each slab's far face, which DFT holds as they are. r²SCAN+rVV10 in our DFT code (PAW, 480 eV, dipole correction) relaxed up to 6 Å on each side of the interface, and the same atoms of each slab alone, for up to three pairs of endings. The values are those of the pair with the highest work of separation less the cost of its two cuts, which is the potential's less what the bare slabs gain in DFT. Band edges are those of the unstrained bulk crystals in HSE06, plus any spin–orbit shift from r²SCAN in VASP, lined up by the atoms' potentials in each slab's middle, and followed to the interface along any field there.", "check_against_measurements": {"summary": "The barriers were compared with published measurements on 249 pairs, whatever face was measured and with a pair's two barriers related by its measured gap, and were 0.45 eV off for electrons and 0.53 for holes (root mean square), with the largest misses on wide gaps. Their differences between two substrates under one metal beat predicting none, though for electrons only narrowly without the gaps of over 5 eV, but those between two metals on one substrate didn't: they were 0.44 eV off against 0.38, though 70% of those measured at 0.2 eV or more had the right sign. The works were compared with those of 62 pairs, mostly from liquid drops on ceramics or glass and then raised by 28% (the median by which the solid metals' calculated surface energies exceed their liquids' measured surface tensions), and were 0.76 J/m² too high on average, most of all on nitrides, SiC and diamond, and their differences were worse than predicting none (1.04 against 0.54 J/m²). The dipole is unchecked. Where two metals' barriers were calculated to differ by 0.65 eV or more, the measured difference was typically a third of that, so a ranking of metals is the calculation's, and may not hold in real contacts. The 25 electron barriers that were calculated at 0.6 eV or less, with 1.5 eV or more for holes, were 0.5 eV too low on average. About a fifth of the library was added after this comparison: most of its magnets, ordered alloys and semimetals, every crystal of over 24 atoms, and those with Pr, Nd or a noble gas. Eleven electron barriers with those metals, seven of them Cr's, were then 0.77 eV off, or 0.43 without Cr on BN, which was 2.2 eV too low. Three more were stopped unfinished.", "properties": {"electron barrier": {"bar": "missed, with an error in a change of substrate of 0.63 eV, against a bar of 0.40 and 1.31 for predicting no change", "least_change_taken_as_resolved": "0.65 eV"}, "hole barrier": {"bar": "missed, with an error in a change of substrate of 0.80 eV, against a bar of 0.40 and 1.71 for predicting no change", "least_change_taken_as_resolved": "0.8 eV"}}, "failed": {"a barrier's change between two metals on one substrate": "an error of 0.44 eV, against a bar of 0.40 and 0.38 for predicting no change", "work of separation": "an error in a change of 1.04 J/m², against a bar of 0.45 and 0.54 for predicting no change"}}, "known_limit": "Against measurements of liquid metals on crystals with a gap, this method's works of separation did worse than predicting no change. They are those of ideal, clean faces, and can be many times the measured ones, above all on diamond, SiC and nitrides.", "warnings": ["Nothing tests how far the two crystals would react in time, or whether this interface could be grown. Other faces, endings or oxygen contents can give very different values."], "caution": "Some of these results are doubtful; see the notes after them.", "substrate": {"formula": "WS2", "space_group": "P6_3/mmc", "lattice_lengths_A": [3.167, 3.167, 12.419], "face": "(0001)", "cells_in_the_ending": 1, "outer_planes_before_relaxing": "S, W at 1.6 Å", "on_the_relaxed_bare_face": "each element's outermost atom lies at a depth of 0.0 Å for S and 1.6 Å for W", "hse06_gap_eV": 1.5, "r2scan_rvv10_gap_without_spin_orbit_coupling_eV": 1.11, "spin_orbit_coupling_included": true, "bare_ionisation_energy_eV": 5.46, "bare_electron_affinity_eV": 3.95}, "film": {"formula": "C", "space_group": "P6_3/mmc", "lattice_lengths_A": [2.456, 2.456, 6.64], "face": "(0001)", "cells_in_the_ending": 1, "outer_planes_before_relaxing": "C₂, C₂ at 3.3 Å", "note": "The lattice lengths are the unstrained crystal's, and the bare levels the strained film's.", "bare_work_function_eV": 4.09}, "fit": "7 cells of C(0001) on 4 of WS₂(0001), with [41-50] along [11-20], in 34.8 Å² and 104 atoms; the film is strained by −2.5% and −2.5% in the plane and −0.3% along its normal", "values": {"electron_barrier_eV": 0.39, "hole_barrier_eV": 1.11, "work_of_separation_J_per_m2": 0.37, "shortest_distance_across_A": 3.39, "interface_dipole_eV": -0.26}, "standard_errors": {"electron_barrier_eV": 0.07, "hole_barrier_eV": 0.07, "interface_dipole_eV": 0.07}, "definitions": {"electron_barrier_eV": "The substrate's conduction edge less the Fermi level.", "hole_barrier_eV": "The Fermi level less the substrate's valence edge.", "work_of_separation_J_per_m2": "The energy to part the interface into two relaxed slabs, with the film still strained.", "shortest_distance_across_A": "The shortest distance between an atom of the substrate and one of the film.", "interface_dipole_eV": "How far joining raises the film's levels against the substrate's, from where a common vacuum level puts them.", "standard_errors": "Rough allowances for tied endings, a field in a slab, charge in r²SCAN's bands or a semimetal's gap on the k-mesh. They aren't statistical, and leave out the method's own error."}, "search": ["the learned potential PET-MAD, with D3's dispersion, relaxed 32 placings, and has a work of separation of 0.41 J/m² for this one", "WS₂ ends, before relaxing and in one cell of its face, in S, W at 1.6 Å", "C ends, before relaxing and in one cell of its face, in C₂, C₂ at 3.3 Å"], "other_endings": [], "bonding": "shortest distance across 3.39 Å (C–S, the film's atom first); contacts within 1.17 times their covalent radii and 0.7 Å of both atoms' shortest: none", "structure": {"cell_A": [[6.335, 0.0, 0.0], [-3.167, 5.486, 0.0], [0.0, 0.0, 50.4]], "symbols": "S W S S W S S W S S W S S W S S W S S W S S W S S W S S W S S W S S W S S W S S W S S W S S W S C C C C C C C C C C C C C C C C C C C C C C C C C C C C C C C C C C C C C C C C C C C C C C C C C C C C C C C C", "substrate_atoms": 48, "positions_from_the_learned_potential_A": [[1.58, 0.91, 7.52], [-0.0, 1.83, 9.08], [1.58, 0.91, 10.64], [-0.0, 1.83, 13.7], [1.58, 0.91, 15.26], [-0.0, 1.83, 16.82], [1.58, 0.91, 19.9], [-0.0, 1.83, 21.47], [1.58, 0.91, 23.03], [-0.0, 1.83, 26.07], [1.58, 0.91, 27.64], [-0.0, 1.82, 29.21], [0.0, 3.66, 7.52], [-1.58, 4.57, 9.08], [0.0, 3.66, 10.64], [-1.58, 4.57, 13.7], [-0.0, 3.66, 15.26], [-1.58, 4.57, 16.82], [-0.0, 3.66, 19.9], [-1.58, 4.57, 21.47], [-0.0, 3.66, 23.03], [-1.58, 4.57, 26.07], [-0.0, 3.65, 27.64], [-1.58, 4.57, 29.2], [4.75, 0.91, 7.52], [3.17, 1.83, 9.08], [4.75, 0.91, 10.64], [3.17, 1.83, 13.7], [4.75, 0.91, 15.26], [3.17, 1.83, 16.82], [4.75, 0.91, 19.9], [3.17, 1.83, 21.47], [4.75, 0.91, 23.03], [3.17, 1.83, 26.07], [4.75, 0.91, 27.64], [3.16, 1.83, 29.2], [3.17, 3.66, 7.52], [1.58, 4.57, 9.08], [3.17, 3.66, 10.64], [1.58, 4.57, 13.7], [3.17, 3.66, 15.26], [1.58, 4.57, 16.82], [3.17, 3.66, 19.9], [1.58, 4.57, 21.47], [3.17, 3.66, 23.03], [1.58, 4.57, 26.07], [3.17, 3.66, 27.64], [1.58, 4.57, 29.2], [-2.0, 4.47, 42.88], [-1.55, 3.16, 42.88], [-1.99, 4.49, 39.36], [3.44, 3.44, 39.36], [-2.02, 4.48, 35.9], [-1.57, 3.18, 35.9], [-2.05, 4.49, 32.47], [3.38, 3.45, 32.46], [2.07, 3.68, 42.88], [2.52, 2.38, 42.88], [2.08, 3.7, 39.36], [1.17, 2.66, 39.36], [2.05, 3.7, 35.9], [2.51, 2.39, 35.9], [2.02, 3.71, 32.46], [1.12, 2.67, 32.45], [3.88, 2.11, 42.88], [4.33, 0.81, 42.88], [3.89, 2.13, 39.36], [2.98, 1.09, 39.36], [3.86, 2.13, 35.9], [4.31, 0.83, 35.9], [3.83, 2.14, 32.47], [2.93, 1.1, 32.46], [-0.19, 2.9, 42.88], [0.26, 1.59, 42.88], [-0.18, 2.92, 39.36], [5.25, 1.87, 39.36], [-0.21, 2.92, 35.9], [0.24, 1.61, 35.9], [-0.24, 2.93, 32.45], [5.19, 1.88, 32.46], [1.62, 1.33, 42.88], [2.07, 0.02, 42.88], [1.63, 1.35, 39.36], [0.72, 0.31, 39.36], [1.6, 1.35, 35.9], [2.05, 0.04, 35.9], [1.57, 1.36, 32.45], [0.67, 0.31, 32.45], [0.26, 5.25, 42.88], [0.71, 3.94, 42.88], [0.27, 5.27, 39.36], [-0.64, 4.22, 39.36], [0.24, 5.27, 35.89], [0.7, 3.96, 35.9], [0.21, 5.28, 32.46], [-0.69, 4.23, 32.46], [5.69, 0.55, 42.88], [2.97, 4.73, 42.88], [5.7, 0.57, 39.36], [1.63, 5.01, 39.36], [5.67, 0.57, 35.89], [2.96, 4.75, 35.9], [5.64, 0.58, 32.46], [1.57, 5.02, 32.47]], "relaxed_positions_A": [[1.58, 0.91, 7.52], [-0.0, 1.83, 9.08], [1.58, 0.91, 10.64], [0.0, 1.83, 13.7], [1.58, 0.91, 15.26], [0.0, 1.83, 16.82], [1.58, 0.91, 19.9], [0.0, 1.83, 21.47], [1.58, 0.91, 23.03], [0.0, 1.83, 26.1], [1.59, 0.91, 27.67], [0.01, 1.83, 29.23], [0.0, 3.66, 7.52], [-1.58, 4.57, 9.08], [0.0, 3.66, 10.64], [-1.58, 4.57, 13.7], [0.0, 3.66, 15.26], [-1.58, 4.57, 16.82], [0.0, 3.66, 19.9], [-1.58, 4.57, 21.47], [0.0, 3.66, 23.03], [-1.58, 4.57, 26.1], [0.0, 3.66, 27.67], [-1.58, 4.57, 29.23], [4.75, 0.91, 7.52], [3.17, 1.83, 9.08], [4.75, 0.91, 10.64], [3.17, 1.83, 13.7], [4.75, 0.91, 15.26], [3.17, 1.83, 16.82], [4.75, 0.91, 19.9], [3.17, 1.83, 21.47], [4.75, 0.91, 23.03], [3.17, 1.83, 26.1], [4.75, 0.91, 27.67], [3.17, 1.83, 29.23], [3.17, 3.66, 7.52], [1.58, 4.57, 9.08], [3.17, 3.66, 10.64], [1.58, 4.57, 13.7], [3.17, 3.66, 15.26], [1.58, 4.57, 16.82], [3.17, 3.66, 19.9], [1.58, 4.57, 21.47], [3.17, 3.66, 23.03], [1.59, 4.57, 26.1], [3.17, 3.66, 27.67], [1.59, 4.57, 29.23], [-2.08, 4.43, 42.73], [-1.63, 3.12, 42.73], [-2.07, 4.45, 39.21], [3.36, 3.4, 39.21], [-1.99, 4.5, 35.89], [-1.54, 3.19, 35.89], [-2.06, 4.47, 32.58], [3.37, 3.43, 32.58], [1.99, 3.64, 42.73], [2.44, 2.34, 42.73], [2.0, 3.66, 39.21], [1.1, 2.62, 39.21], [2.08, 3.72, 35.89], [2.53, 2.41, 35.89], [2.01, 3.69, 32.58], [1.11, 2.64, 32.57], [3.8, 2.08, 42.73], [4.25, 0.77, 42.73], [3.81, 2.1, 39.21], [2.91, 1.05, 39.21], [3.89, 2.15, 35.89], [4.34, 0.84, 35.89], [3.82, 2.12, 32.58], [2.92, 1.08, 32.58], [-0.27, 2.86, 42.73], [0.18, 1.55, 42.73], [-0.26, 2.88, 39.21], [5.17, 1.83, 39.21], [-0.18, 2.93, 35.89], [0.27, 1.63, 35.89], [-0.25, 2.9, 32.57], [5.18, 1.86, 32.57], [1.54, 1.29, 42.73], [1.99, -0.01, 42.73], [1.55, 1.31, 39.21], [0.64, 0.27, 39.21], [1.63, 1.36, 35.89], [2.08, 0.06, 35.89], [1.56, 1.34, 32.56], [0.66, 0.29, 32.57], [0.18, 5.21, 42.73], [0.63, 3.9, 42.73], [0.19, 5.23, 39.21], [-0.71, 4.19, 39.21], [0.27, 5.28, 35.89], [0.72, 3.98, 35.89], [0.2, 5.26, 32.58], [-0.7, 4.21, 32.58], [5.61, 0.51, 42.73], [2.9, 4.69, 42.73], [5.62, 0.53, 39.21], [1.55, 4.97, 39.21], [5.7, 0.58, 35.89], [2.98, 4.76, 35.89], [5.63, 0.55, 32.57], [1.56, 5.0, 32.59]], "largest_force_eV_per_A": 0.186}, "notes_on_the_results": {"warnings": ["C has few states at its Fermi level, which its faces, strain or doping can therefore move, and it's calculated without spin–orbit coupling. On this k-mesh its slab shows a gap of 0.15 eV, within which that level is unsure, and the standard errors allow half of it."]}, "run_times": ["structure search with the learned potential PET-MAD and D3 (104 atoms): 343 s on 16 vCPUs (AMD EPYC).", "r²SCAN+rVV10 potentials and edges of a bulk crystal in our DFT code (6 atoms): 7 s on 16 vCPUs (AMD EPYC).", "HSE06 band edges of a bulk crystal in our DFT code (6 atoms): 10 s on 16 vCPUs (AMD EPYC).", "r²SCAN+rVV10 relaxation of a slab in our DFT code, 3 runs (48 to 104 atoms): 31 to 617 s each on 16 vCPUs (AMD EPYC, Intel Xeon).", "r²SCAN+rVV10 single point of a slab in our DFT code (104 atoms): 396 s on 60 vCPUs (AMD EPYC).", "r²SCAN+rVV10 single point of a slab in our DFT code, 2 runs (48 to 56 atoms): 73 to 135 s each on 16 vCPUs (AMD EPYC)."]}